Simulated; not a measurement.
{"formula": "Ca5GeSb2", "space_group": "Pnma", "property": "effective masses", "method": {"name": "r²SCAN+rVV10 without spin–orbit coupling or phonons, as the bare bands' conductivity masses, averaged over each edge's carriers at 300 K", "program": "The DFT code and BoltzTraP2 26.3.1", "known_error": "In our tests against HSE06 with spin–orbit coupling, r²SCAN's mean masses were 8% off for the electrons of 12 semiconductors and 13% off for the holes of nine, which were mostly too light."}, "notes": ["A carrier's mass is the harmonic mean over directions.", "The distance to the next band is the least at one k-point, among the states within 0.1 eV of the edge.", "Spin–orbit coupling on its heavy atoms can change the masses markedly.", "The remaining notes are on the crystal's structure and ground state.", "Without spin–orbit coupling, a narrow gap in r²SCAN+rVV10 of a compound of Sb, Te, Hg or Tl can be too wide as well as too narrow."], "values": {"electron_mass_mₑ": 0.81, "electron_masses_by_direction_mₑ": {"along b": 0.59, "along a": 0.82, "along c": 1.3}, "electron_density_of_states_mass_mₑ": 0.82, "effective_density_of_conduction_states_at_300_K_per_cm3": 1.9e+19, "conduction_bottom_at": "Γ", "distance_to_the_next_conduction_band_eV": 0.15, "hole_mass_mₑ": 0.64, "hole_masses_by_direction_mₑ": {"along a": 0.29, "along c": 1.1, "along b": 3.2}, "hole_density_of_states_mass_mₑ": 1.1, "effective_density_of_valence_states_at_300_K_per_cm3": 2.9e+19, "valence_top_at": "Γ", "distance_to_the_next_valence_band_eV": 0.12}, "structure": {"cell": {"a": 12.827, "b": 9.362, "c": 7.983}, "sites": [["Ca", "4c", 0.0002, 0.25, 0.052], ["Ca", "4c", 0.1932, 0.25, 0.6569], ["Ca", "4c", 0.2843, 0.25, 0.1801], ["Ca", "8d", 0.0831, 0.5252, 0.3325], ["Ge", "4c", 0.0058, 0.25, 0.4474], ["Sb", "8d", 0.1695, 0.0048, 0.9547]], "relaxed_in": "r²SCAN+rVV10", "starting_structure": "a guess, made by putting other elements into another crystal's structure, and relaxing or resizing it with learned potentials"}, "ground_state": {"method": "r²SCAN+rVV10", "program": "dft", "energy_above_hull_meV_per_atom": 0, "magnetic_order": "none"}, "run_times": {"this_property": ["r²SCAN+rVV10 single point with band energies, 6 runs (32 atoms, 24 k-points): from 28 s (bands at 20 k-points) to 3.2 min (bands at 320 k-points) on 16 vCPUs (AMD EPYC), summing to 13 min.", "BoltzTraP2, band interpolation and Boltzmann transport (32 atoms, 8 bands, 511 irreducible k-points): 9 s on 4 vCPUs (AMD EPYC).", "Together these used 3.5 vCPU-hours."]}}